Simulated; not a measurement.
{"series": "Paramagnetic Tc on a cation's site, where that cation's formal charge and the defect's charge add to +3, with S = 2", "what_changes": "the host or the site, and with them perhaps the atom that holds the spin", "about": "These values are gathered from the members' own records, and the series may have further members that aren't given here. A pair of members is compared in the methods that have both. The methods disagree on it if two put it in opposite orders, each by more than any stated margin, and it's otherwise too close to tell if one is within that margin. Signs are counted likewise. A percentage is null where the mean size is within the margin. Agreement between methods doesn't show that they're right.", "quantities": [{"quantity": "the isotropic hyperfine coupling of ⁹⁹Tc, in MHz", "methods_and_checks": ["These are calculated by DFT in VASP, in HSE06, a dielectric-dependent PBE0, r²SCAN and PBEsol, all at HSE06's static structure, with no spin–orbit coupling. Even in the hybrids, a small isotropic part can be off by tens of per cent or more for that reason, as each record's tests on radicals show. Each cell has one k-point. For the same spin density a coupling goes as 1/S. Against measured couplings, HSE06's median error in size was 7% for nuclei other than transition-metal guests' own, which passed our check, and 39% for those, which missed it: d³ and d⁵ ions were too small, and the d⁷ and d⁸ ions of Co, Ni and Cu too large."], "members": [{"member": "Tc_Ga(0) in crystalline InGaZnO₄, with Ga and Zn ordered in rows", "HSE06": -237.0, "DD-PBE0": -249.0, "r²SCAN": -224.0, "PBEsol": -99.6}, {"member": "Tc_Si(-1) in α-quartz SiO₂", "HSE06": -102.0, "DD-PBE0": -180.0, "r²SCAN": -80.0, "PBEsol": 31.7}, {"member": "Tc_Zn(+1) in wurtzite ZnO", "HSE06": -285.0, "DD-PBE0": -290.0, "r²SCAN": -274.0, "PBEsol": -141.0}], "agreement": {"margin": 1.0, "all methods": {"on_each_member's_sign": {"agree": 2, "disagree": 1}, "on_each_pair's_order": {"agree": 3, "disagree": 0}}, "DD-PBE0 against HSE06": {"on_each_member's_sign": {"agree": 3, "disagree": 0}, "on_each_pair's_order": {"agree": 3, "disagree": 0}, "mean_difference": -31.7, "mean_absolute_difference_as_percent_of_the_mean_size": 15.2, "mean_absolute_difference_in_changes_between_members_as_percent_of_their_mean_size": 39.9}, "r²SCAN against HSE06": {"on_each_member's_sign": {"agree": 3, "disagree": 0}, "on_each_pair's_order": {"agree": 3, "disagree": 0}, "mean_difference": 15.3, "mean_absolute_difference_as_percent_of_the_mean_size": 7.4, "mean_absolute_difference_in_changes_between_members_as_percent_of_their_mean_size": 6.0}, "PBEsol against HSE06": {"on_each_member's_sign": {"agree": 2, "disagree": 1}, "on_each_pair's_order": {"agree": 3, "disagree": 0}, "mean_difference": 138.0, "mean_absolute_difference_as_percent_of_the_mean_size": 66.5, "mean_absolute_difference_in_changes_between_members_as_percent_of_their_mean_size": 5.6}}}, {"quantity": "the net spin in the space that is nearer to the guest than to any other atom, in electrons", "methods_and_checks": ["These are calculated by DFT in VASP, in HSE06, a dielectric-dependent PBE0, r²SCAN and PBEsol, all at HSE06's static structure, with no spin–orbit coupling. Even in the hybrids, a small isotropic part can be off by tens of per cent or more for that reason, as each record's tests on radicals show. Each cell has one k-point. For the same spin density a coupling goes as 1/S. Against measured couplings, HSE06's median error in size was 7% for nuclei other than transition-metal guests' own, which passed our check, and 39% for those, which missed it: d³ and d⁵ ions were too small, and the d⁷ and d⁸ ions of Co, Ni and Cu too large."], "members": [{"member": "Tc_Ga(0) in crystalline InGaZnO₄, with Ga and Zn ordered in rows", "HSE06": 3.223, "DD-PBE0": 3.221, "r²SCAN": 3.143, "PBEsol": 2.962}, {"member": "Tc_Si(-1) in α-quartz SiO₂", "HSE06": 3.272, "DD-PBE0": 3.341, "r²SCAN": 3.222, "PBEsol": 3.113}, {"member": "Tc_Zn(+1) in wurtzite ZnO", "HSE06": 3.255, "DD-PBE0": 3.243, "r²SCAN": 3.168, "PBEsol": 2.936}], "agreement": {"margin": 0.02, "all methods": {"on_each_member's_sign": {"agree": 3, "disagree": 0}, "on_each_pair's_order": {"agree": 1, "disagree": 1, "too_close_to_tell": 1}}, "DD-PBE0 against HSE06": {"on_each_member's_sign": {"agree": 3, "disagree": 0}, "on_each_pair's_order": {"agree": 2, "disagree": 0, "too_close_to_tell": 1}, "mean_difference": 0.0183, "mean_absolute_difference_as_percent_of_the_mean_size": 0.9, "mean_absolute_difference_in_changes_between_members_as_percent_of_their_mean_size": 165.3}, "r²SCAN against HSE06": {"on_each_member's_sign": {"agree": 3, "disagree": 0}, "on_each_pair's_order": {"agree": 2, "disagree": 0, "too_close_to_tell": 1}, "mean_difference": -0.0723, "mean_absolute_difference_as_percent_of_the_mean_size": 2.2, "mean_absolute_difference_in_changes_between_members_as_percent_of_their_mean_size": 75.5}, "PBEsol against HSE06": {"on_each_member's_sign": {"agree": 3, "disagree": 0}, "on_each_pair's_order": {"agree": 1, "disagree": 1, "too_close_to_tell": 1}, "mean_difference": -0.246, "mean_absolute_difference_as_percent_of_the_mean_size": 7.6, "mean_absolute_difference_in_changes_between_members_as_percent_of_their_mean_size": 326.5}}}]}